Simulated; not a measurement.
{"formula": "Ba6Pd5O15", "space_group": "C2", "property": "Bader charges", "method": {"name": "r²SCAN, with Bader's analysis of the density", "program": "our DFT code", "known_error": "In our tests on over 100 crystals, our DFT code's and VASP's mean charges of an element differed by 0.01 e in the median, and by about 0.3 e at most, in perchlorates, where our DFT code's match a calculation with all the electrons."}, "notes": ["Sites are numbered by element in the order of the structure's list, and are given only where an element's atoms differ by 0.05 e or more.", "A Bader charge is not an oxidation state: in a salt it's usually smaller, and in an alloy it also counts how the atoms share the space.", "Our own script averages the atoms' charges, and gives any maximum of the density on a bond between two like atoms of a non-metal or metalloid to those atoms.", "The remaining notes are on the crystal's structure and ground state.", "In our tests on compounds of Rh, Ir, Pd, Pt or Au with oxygen or a halogen, the gap in r²SCAN was typically 30 to 50% narrower than HSE06's, which may itself be too wide."], "caution": "The crystal's structure or ground state is in some doubt; see the notes after the results.", "values": {"mean_charges_e": {"Ba": 1.61, "Pd": 1.26, "O": -1.06}, "charges_of_unlike_sites_e": {"Pd1": 0.76, "Pd2": 1.39, "Pd3": 1.38, "O1": -1.03, "O2": -1.05, "O3": -1.02, "O4": -1.06, "O5": -1.12, "O6": -1.04, "O7": -1.11, "O8": -1.06}, "mean_basin_volumes_Å3": {"Ba": 23.4, "Pd": 12.3, "O": 13.3}}, "structure": {"cell": {"a": 10.86, "b": 10.07, "c": 7.379, "beta": 96.14}, "sites": [["Ba", "2a", 0, 0, 0], ["Ba", "2b", 0, 0.1735, 0.5], ["Ba", "4c", 0.1676, 0.6678, 0.8385], ["Ba", "4c", 0.1832, 0.5173, 0.3466], ["Pd", "2a", 0, 0.3973, 0], ["Pd", "4c", 0.0958, 0.8396, 0.4033], ["Pd", "4c", 0.2083, 0.3294, 0.7906], ["O", "2b", 0, 0.6873, 0.5], ["O", "4c", 0.0387, 0.4044, 0.7351], ["O", "4c", 0.0759, 0.9127, 0.6521], ["O", "4c", 0.1124, 0.7603, 0.1582], ["O", "4c", 0.143, 0.1575, 0.8528], ["O", "4c", 0.1885, 0.3982, 0.0373], ["O", "4c", 0.1878, 0.9936, 0.3039], ["O", "4c", 0.2332, 0.2674, 0.5305]], "relaxed_in": "r²SCAN", "starting_structure": "a guess, made by putting other elements into another crystal's structure, and relaxing or resizing it with learned potentials"}, "ground_state": {"method": "r²SCAN", "program": "our DFT code", "energy_above_hull_meV_per_atom": 2, "magnetic_order": "none"}, "notes_on_the_results": {"notes": ["The remaining notes are on the crystal's structure and ground state.", "Learned potentials relaxed some other structures of this formula and put them higher, and DFT didn't calculate them, so one may still be lower."]}, "run_times": {"this_property": ["Our DFT code, r²SCAN single point with Bader charges (26 atoms, 108 k-points): 33 s on 16 vCPUs (Intel Xeon)."]}}